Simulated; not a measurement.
{"property": "cleavage with guests", "host": "NiAl", "host_structure": "B2", "plane": "(1 1 0)", "guest": "Cu on Ni sites", "coverage": "2.16 per nm², which is 1 in 4 of the plane's own cells", "series": ["The cleavage of B2 NiAl on (1 1 0), with guests on Ni sites, 1 in 4 cells", "The cleavage of B2 NiAl on (1 1 0), with Cu on Ni sites"], "definition": "The guests lie in an ordered sheet at the cut. The work of separation is the energy to part the crystal at a cut, per unit area, and so is the sum of the two new faces' energies. The rigid one moves the two sides apart with no atom relaxed, and the traction is its slope with the opening. The relaxed work's change for each guest is the guest's energy on the new face less that in the crystal, which is the segregation energy in Rice and Wang's theory of embrittlement. A negative one weakens the crystal. The number of guests is fixed, as in a fast fracture, and every cell is neutral. The relaxed work takes them from their lowest form in the crystal to their lowest on a face, and the rigid one parts the crystal as it has relaxed around them. The rigid values are those of one cut. The cut one layer further along, or one that leaves the guests on the other half, can be weaker. Other defects of the same atoms in the crystal, such as an interstitial guest beside a vacancy, weren't searched, and may be lower. The z axis is the plane's normal, so a slab's upper face is (1 1 0).", "method": "r²SCAN in VASP 6.6.1 (a patched build), on 56 sites that are 14.2 Å thick, in a cell of 7.01 × 7.01 Å at 71°, with about 12.5 Å of vacuum once they're apart. The learned potential PET-MAD ranked the plane's cuts, of which r²SCAN's lowest was taken, and searched the clean faces for a reconstruction in this cell. It then relaxed the guest from the faces' outermost Ni sites, and from each sort of Ni site in the crystal, in 22 relaxations. r²SCAN relaxed the lowest forms, and every value and structure here is DFT's. In the crystal the plane's lattice and the cell's lean were held, and its height relaxed on the coarser mesh, so the traction at no opening isn't quite zero. The guest was given no moment of its own in its relaxations. In the guest's relaxations, the host's own atoms were given moments only on a face whose clean form has some. Proposed forms in which a layer peels off were left out, since in a metastable crystal they begin another phase. So were clean faces on which the search's heat or hard shakes had put an atom on another element's site, or sunk one metal below another, which takes diffusion. The slab's middle, with 8 of its atoms, was held as in the crystal. The rest was relaxed on 15 k-points, and the energy is on 36 k-points, with Methfessel–Paxton smearing of 0.2 eV and, where its faces differ, a dipole correction. A relaxation had that only if the slab has a gap and its two vacuum levels differ by over 1 eV. The closed cell has the same points in the plane, and its cut was opened by lengthening its third vector, with fewer points along that as it opens, which can move the curve's tail by up to 3% of the work. All values are from plane waves to 600 eV and the PAW datasets Ni_sv_GW, Al and Cu_GW. Stresses were corrected for the basis's Pulay stress. Moments, parallel on each face, were tried on any d elements among the atoms that lose bonds. A magnetic state is given if it's over 4 meV lower, so where moments are just setting in, a traction can be too high by a few per cent of the peak. PBEsol, RPBE and r²SCAN+rVV10 repeated the key energies, and the traction at r²SCAN's peak, as single points on its structures, strained to their own lattices, but for r²SCAN+rVV10, which is on r²SCAN's. The other functionals had the starting moments of r²SCAN's magnetic states, and tried no others. Bader's charges are from critic2. Neighbours are listed out to 3.02 Å, or to 1.22 times the nearest one's distance if that is more, and gaps are those on the k-mesh. There is no spin–orbit coupling, zero-point motion or temperature.", "known_errors": "Values of this sort haven't been checked against measurements. In a few tests, a finer k-mesh, a thicker slab or single points in a second code, our DFT code, moved a guest's change in the relaxed work by about 0.01 eV, or under 1% of its cell's work. A harder search of 9 random cases moved none by over 0.01 eV. Those forms are included, but a face, or a guest on a site, may have a lower one too. The changes in the rigid work and the traction depend far more on the guest's form, and on how it lies to the cut: with N in AlN, two equally low forms give the first as 0.0 and −1.0 eV. ", "change_in_the_relaxed_work_eV_per_guest": {"r2SCAN": -0.37, "PBEsol": -0.37, "RPBE": -0.37, "r2SCAN+rVV10": -0.37}, "agreement_on_that_change": "The methods agree on the sign. They span 0 eV, or 0% of their mean size.", "change_in_the_relaxed_work_percent": {"r2SCAN": -3.6, "PBEsol": -3.6, "RPBE": -4.3, "r2SCAN+rVV10": -3.2}, "change_in_the_rigid_work_eV_per_guest": {"r2SCAN": -0.4, "PBEsol": -0.39, "RPBE": -0.37, "r2SCAN+rVV10": -0.4}, "change_in_the_peak_traction_percent": {"r2SCAN": -2.5, "PBEsol": -3.8, "RPBE": -2.7, "r2SCAN+rVV10": -1.7}, "agreement_on_the_traction's_change": "The methods agree on the sign. They span 2.1 percentage points, or 79% of their mean size.", "relaxed_work_of_separation_J_per_m2": {"with_guests": {"r2SCAN": 3.43, "PBEsol": 3.49, "RPBE": 2.75, "r2SCAN+rVV10": 3.9}, "clean": {"r2SCAN": 3.55, "PBEsol": 3.62, "RPBE": 2.88, "r2SCAN+rVV10": 4.03}}, "peak_traction_GPa": {"with_guests": {"r2SCAN": 27.3, "PBEsol": 26.0, "RPBE": 22.2, "r2SCAN+rVV10": 28.5}, "clean": {"r2SCAN": 28.0, "PBEsol": 27.0, "RPBE": 22.9, "r2SCAN+rVV10": 29.0}}, "cut": {"bonds_broken_in_the_cell": "16 Ni–Al of 2.48 Å, 8 Ni–Ni of 2.86 Å, 8 Al–Al of 2.86 Å", "outermost_atoms": "4 Ni + 4 Al on both faces", "gap_between_its_atomic_planes_ang": 2.02}, "perfect_crystal_r2SCAN": {"space_group": "Pm-3m (221)", "conventional_cell_to_which_the_indices_refer": {"a_ang": 2.86}, "atoms": [{"element": "Ni", "neighbours_ang": "8 Al at 2.477, 6 Ni at 2.860", "bader_charge_e": -1.86}, {"element": "Al", "neighbours_ang": "8 Ni at 2.477, 6 Al at 2.860", "bader_charge_e": 1.86}]}, "guest_in_the_crystal_r2SCAN": {"distance_from_the_cut's_middle_ang": 1.01, "neighbours_ang": "8 Al at 2.508, 2 Ni at 2.849, 4 Ni at 2.867", "bader_charge_e": -1.4, "expansion_along_the_normal_ang": 0.02, "starts_on_the_coarser_mesh": [{"start": "one of the search's", "ended": "as the one given"}], "structure": {"cell_ang": [[5.721, -4.045, 0.0], [5.721, 4.045, 0.0], [0.0, -2.023, 14.179]], "atoms_ang": ["Ni 0.000 2.026 1.017", "Al -1.446 0.001 1.040", "Ni 0.000 4.045 3.036", "Al -1.430 2.022 3.041", "Ni 0.000 6.066 5.057", "Al -1.429 4.045 5.067", "Ni 0.000 8.093 7.096", "Al -1.429 6.069 7.087", "Ni 0.000 10.113 9.117", "Al -1.431 8.091 9.113", "Ni 0.000 12.132 11.136", "Al -1.431 10.112 11.139", "Al -1.444 12.110 13.166", "Ni 2.861 2.024 1.016", "Al 1.446 0.001 1.040", "Ni 2.855 4.044 3.046", "Al 1.430 2.022 3.041", "Ni 2.860 6.066 5.064", "Al 1.429 4.045 5.067", "Ni 2.860 8.092 7.089", "Al 1.429 6.069 7.087", "Ni 2.855 10.114 9.108", "Al 1.431 8.091 9.113", "Ni 2.861 12.134 11.138", "Al 1.431 10.112 11.139", "Ni 2.849 14.158 13.166", "Al 1.444 12.110 13.166", "Ni 5.721 2.022 1.016", "Al 4.290 0.001 1.015", "Ni 5.721 4.044 3.041", "Al 4.290 2.023 3.041", "Ni 5.721 6.068 5.062", "Al 4.292 4.044 5.066", "Ni 5.721 8.090 7.092", "Al 4.292 6.069 7.086", "Ni 5.721 10.114 9.113", "Al 4.290 8.092 9.112", "Ni 5.721 12.137 11.137", "Al 4.275 10.112 11.114", "Ni 5.721 14.158 13.166", "Al 4.277 12.161 13.167", "Ni 8.581 2.024 1.016", "Al 7.151 0.001 1.015", "Ni 8.587 4.044 3.046", "Al 7.152 2.023 3.041", "Ni 8.582 6.066 5.064", "Al 7.150 4.044 5.066", "Ni 8.582 8.092 7.089", "Al 7.150 6.069 7.086", "Ni 8.587 10.114 9.108", "Al 7.151 8.092 9.112", "Ni 8.581 12.134 11.138", "Al 7.166 10.112 11.114", "Ni 8.593 14.158 13.166", "Al 7.165 12.161 13.167", "Cu 0.000 14.158 13.166"]}}, "guest_on_a_face_r2SCAN": {"face": "upper", "height_over_the_host's_outermost_atom_ang": -0.03, "neighbours_ang": "2 Al at 2.509, 4 Al at 2.533, 2 Ni at 2.814, 2 Ni at 2.906", "bader_charge_e": -1.11, "work_function_eV": {"upper_face": 4.85, "lower_face": 4.87}, "starts_on_the_coarser_mesh": [{"start": "one of the search's", "ended": "as the one given"}], "structure": {"cell_ang": [[5.721, -4.045, 0.0], [5.721, 4.045, 0.0], [0.0, 0.0, 24.6]], "atoms_ang": ["Ni 0.000 2.023 6.352", "Al -1.431 0.000 6.173", "Ni 0.000 4.044 8.295", "Al -1.431 2.023 8.257", "Ni 0.000 6.068 10.277", "Al -1.431 4.046 10.299", "Ni 0.000 8.091 12.318", "Al -1.430 6.068 12.318", "Ni 0.000 10.113 14.348", "Al -1.431 8.089 14.341", "Ni 0.000 12.131 16.354", "Al -1.437 10.113 16.383", "Al -1.456 12.086 18.470", "Ni 2.860 2.023 6.352", "Al 1.430 0.000 6.173", "Ni 2.860 4.045 8.295", "Al 1.431 2.023 8.257", "Ni 2.862 6.068 10.274", "Al 1.431 4.046 10.299", "Ni 2.860 8.091 12.318", "Al 1.430 6.068 12.318", "Ni 2.852 10.113 14.353", "Al 1.430 8.089 14.341", "Ni 2.860 12.136 16.352", "Al 1.436 10.113 16.383", "Ni 2.810 14.159 18.294", "Al 1.455 12.086 18.470", "Ni 5.721 2.023 6.355", "Al 4.290 0.000 6.173", "Ni 5.721 4.046 8.295", "Al 4.290 2.023 8.259", "Ni 5.721 6.068 10.273", "Al 4.290 4.045 10.299", "Ni 5.721 8.091 12.318", "Al 4.290 6.068 12.318", "Ni 5.721 10.113 14.371", "Al 4.290 8.092 14.341", "Ni 5.721 12.140 16.354", "Al 4.291 10.113 16.375", "Ni 5.721 14.159 18.291", "Al 4.265 12.186 18.470", "Ni 8.581 2.023 6.352", "Al 7.151 0.000 6.173", "Ni 8.581 4.045 8.295", "Al 7.151 2.023 8.259", "Ni 8.579 6.068 10.274", "Al 7.151 4.045 10.299", "Ni 8.581 8.091 12.318", "Al 7.151 6.068 12.318", "Ni 8.590 10.113 14.353", "Al 7.151 8.092 14.341", "Ni 8.581 12.136 16.352", "Al 7.151 10.113 16.375", "Ni 8.631 14.159 18.294", "Al 7.176 12.186 18.470", "Cu 0.000 14.159 18.437"]}}, "clean_slab_r2SCAN": {"work_function_eV": 4.87, "largest_move_from_the_crystal's_sites_ang": 0.11}, "rigid_opening_with_guests_r2SCAN": {"columns": ["opening_ang", "energy_J_per_m2", "traction_GPa"], "rows": ["0 | 0.0 | -0.09", "0.25 | 0.31 | 21.4", "0.45 | 0.801 | 26.8", "0.53 | 1.017 | 27.3", "0.65 | 1.341 | 26.5", "0.9 | 1.964 | 22.8", "1.4 | 2.848 | 13.0", "2.2 | 3.374 | 3.41", "apart | 3.606 | –"]}, "rigid_opening_clean_r2SCAN": {"columns": ["opening_ang", "energy_J_per_m2", "traction_GPa"], "rows": ["0 | 0.0 | 0.17", "0.25 | 0.322 | 21.9", "0.45 | 0.831 | 27.7", "0.52 | 1.025 | 28.0", "0.65 | 1.386 | 27.3", "0.9 | 2.027 | 23.4", "1.4 | 2.935 | 13.7", "2.2 | 3.5 | 3.41", "apart | 3.744 | –"]}, "run_times": ["r²SCAN relaxation of the crystal, in VASP (2 atoms): 230 s on 16 vCPUs (AMD EPYC).", "a search of cuts and their faces on the learned potential PET-MAD (14 atoms): 77 s on 16 vCPUs (AMD EPYC).", "r²SCAN relaxation of a slab, in VASP (14 atoms): 1,736 s on 16 vCPUs (AMD EPYC).", "r²SCAN trial of moments, in VASP (14 atoms): 523 s on 16 vCPUs (AMD EPYC).", "r²SCAN relaxation of a slab, from a shake, in VASP (14 atoms): 1,610 s on 16 vCPUs (AMD EPYC).", "a search of faces in a wider cell on the learned potential PET-MAD (56 atoms): 253 s on 16 vCPUs (Intel Xeon).", "r²SCAN relaxation of a slab, in VASP, 3 runs (56 atoms): 1,291 to 3,708 s each on 32 vCPUs (AMD EPYC).", "r²SCAN trial of moments, in VASP (56 atoms): 5,514 s on 32 vCPUs (Intel Xeon).", "r²SCAN relaxation of a slab, from a shake, in VASP (56 atoms): 6,139 s on 32 vCPUs (AMD EPYC).", "a search of a guest's sites on the learned potential PET-MAD (56 atoms): 73 s on 16 vCPUs (Intel Xeon).", "r²SCAN single point of the closed cell, in VASP, 3 runs (56 atoms): 1,421 to 3,356 s each on 32 vCPUs (AMD EPYC).", "r²SCAN single point of a slab, in VASP, 4 runs (56 atoms): 3,327 to 9,297 s each on 32 vCPUs (AMD EPYC, Intel Xeon).", "r²SCAN single point of a partly opened cut, in VASP, 14 runs (56 atoms): 2,121 to 10,158 s each on 32 vCPUs (AMD EPYC, Intel Xeon).", "PBEsol relaxation of the crystal, in VASP (2 atoms): 21 s on 16 vCPUs (AMD EPYC).", "PBEsol single point of the closed cell, in VASP, 2 runs (56 atoms): 2,214 to 3,093 s each on 32 vCPUs (AMD EPYC, Intel Xeon).", "PBEsol single point of a slab, in VASP, 4 runs (56 atoms): 1,531 to 3,400 s each on 32 vCPUs (AMD EPYC, Intel Xeon).", "PBEsol single point of a partly opened cut, in VASP, 2 runs (56 atoms): 1,914 to 1,997 s each on 32 vCPUs (AMD EPYC).", "RPBE relaxation of the crystal, in VASP (2 atoms): 35 s on 16 vCPUs (AMD EPYC).", "RPBE single point of the closed cell, in VASP, 2 runs (56 atoms): 1,835 to 2,390 s each on 32 vCPUs (AMD EPYC).", "RPBE single point of a slab, in VASP, 4 runs (56 atoms): 2,106 to 2,627 s each on 32 vCPUs (AMD EPYC).", "RPBE single point of a partly opened cut, in VASP, 2 runs (56 atoms): 2,249 to 2,366 s each on 32 vCPUs (AMD EPYC).", "r²SCAN+rVV10 single point of the closed cell, in VASP, 2 runs (56 atoms): 1,613 to 2,631 s each on 32 vCPUs (AMD EPYC).", "r²SCAN+rVV10 single point of a slab, in VASP, 4 runs (56 atoms): 2,456 to 4,695 s each on 32 vCPUs (AMD EPYC, Intel Xeon).", "r²SCAN+rVV10 single point of a partly opened cut, in VASP, 2 runs (56 atoms): 2,231 to 3,464 s each on 32 vCPUs (AMD EPYC).", "r²SCAN relaxation of the crystal with its guest, in VASP (56 atoms): 1,744 s on 32 vCPUs (AMD EPYC)."]}